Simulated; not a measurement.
{"material": "I4₁/amd Mo₂N(001) on P4/nmm SrTiN₂(001)", "family": "metals on semiconductors and insulators", "design": {"substrate": "SrTiN2", "film": "Mo2N", "fit": 1}, "method": "One abrupt interface between two stoichiometric slabs in vacuum, at 0 K, with the film strained to the substrate. Indices are on the axes of each space group's standard setting. Each crystal was relaxed beforehand in r²SCAN+rVV10 in VASP. The learned potential PET-MAD ranked its faces and endings, and with D3 chose the arrangement, and but for magnetic metals and some other magnets set the film's thinning and inner displacements and each slab's far face, which DFT holds as they are. r²SCAN+rVV10 in our DFT code (PAW, 480 eV, dipole correction) relaxed up to 6 Å on each side of the interface, and the same atoms of each slab alone, for up to three pairs of endings. The values are those of the pair with the highest work of separation less the cost of its two cuts, which is the potential's less what the bare slabs gain in DFT. Band edges are those of the unstrained bulk crystals in HSE06, plus any spin–orbit shift from r²SCAN in VASP, lined up by the atoms' potentials in each slab's middle, and followed to the interface along any field there.", "check_against_measurements": {"summary": "The barriers were compared with published measurements on 249 pairs, whatever face was measured and with a pair's two barriers related by its measured gap, and were 0.45 eV off for electrons and 0.53 for holes (root mean square), with the largest misses on wide gaps. Their differences between two substrates under one metal beat predicting none, though for electrons only narrowly without the gaps of over 5 eV, but those between two metals on one substrate didn't: they were 0.44 eV off against 0.38, though 70% of those measured at 0.2 eV or more had the right sign. The works were compared with those of 62 pairs, mostly from liquid drops on ceramics or glass and then raised by 28% (the median by which the solid metals' calculated surface energies exceed their liquids' measured surface tensions), and were 0.76 J/m² too high on average, most of all on nitrides, SiC and diamond, and their differences were worse than predicting none (1.04 against 0.54 J/m²). The dipole is unchecked. Where two metals' barriers were calculated to differ by 0.65 eV or more, the measured difference was typically a third of that, so a ranking of metals is the calculation's, and may not hold in real contacts. The 25 electron barriers that were calculated at 0.6 eV or less, with 1.5 eV or more for holes, were 0.5 eV too low on average. About a fifth of the library was added after this comparison: most of its magnets, ordered alloys and semimetals, every crystal of over 24 atoms, and those with Pr, Nd or a noble gas. Eleven electron barriers with those metals, seven of them Cr's, were then 0.77 eV off, or 0.43 without Cr on BN, which was 2.2 eV too low. Three more were stopped unfinished.", "properties": {"electron barrier": {"bar": "missed, with an error in a change of substrate of 0.63 eV, against a bar of 0.40 and 1.31 for predicting no change", "least_change_taken_as_resolved": "0.65 eV"}, "hole barrier": {"bar": "missed, with an error in a change of substrate of 0.80 eV, against a bar of 0.40 and 1.71 for predicting no change", "least_change_taken_as_resolved": "0.8 eV"}}, "failed": {"a barrier's change between two metals on one substrate": "an error of 0.44 eV, against a bar of 0.40 and 0.38 for predicting no change", "work of separation": "an error in a change of 1.04 J/m², against a bar of 0.45 and 0.54 for predicting no change"}}, "known_limit": "Against measurements of liquid metals on crystals with a gap, this method's works of separation did worse than predicting no change. They are those of ideal, clean faces, and can be many times the measured ones, above all on diamond, SiC and nitrides.", "warnings": ["Nothing tests how far the two crystals would react in time, or whether this interface could be grown. Other faces, endings or oxygen contents can give very different values."], "caution": "Some of these results are doubtful; see the notes after them.", "substrate": {"formula": "SrTiN2", "space_group": "P4/nmm", "lattice_lengths_A": [3.877, 3.877, 7.692], "face": "(001)", "cells_in_the_ending": 1, "outer_planes_before_relaxing": "SrN, Ti at 1.9 Å, N₂ at 2.6 Å", "on_the_relaxed_bare_face": "each element's outermost atom lies at a depth of 0.0 Å for Sr, 0.1 Å for N and 1.9 Å for Ti", "hse06_gap_eV": 1.92, "r2scan_rvv10_gap_without_spin_orbit_coupling_eV": 1.15, "spin_orbit_coupling_included": true, "bare_ionisation_energy_eV": 3.2, "bare_electron_affinity_eV": 1.29}, "film": {"formula": "Mo2N", "space_group": "I4_1/amd", "lattice_lengths_A": [4.255, 4.255, 7.913], "face": "(001)", "cells_in_the_ending": 1, "outer_planes_before_relaxing": "Mo₂N, Mo₂N at 2.1 Å", "on_the_relaxed_bare_face": "each element's outermost atom lies at a depth of 0.0 Å for N and 0.2 Å for Mo", "note": "The lattice lengths are the unstrained crystal's, and the bare levels the strained film's.", "bare_work_function_eV": 3.72}, "fit": "4 cells of Mo₂N(001) on 5 of SrTiN₂(001), with [010] along [120], in 75.2 Å² and 192 atoms; the film is strained by +1.9% and +1.9% in the plane and −1.6% along its normal", "values": {"electron_barrier_eV": 0.12, "hole_barrier_eV": 1.8, "work_of_separation_J_per_m2": 1.28, "shortest_distance_across_A": 2.28, "interface_dipole_eV": 2.31}, "standard_errors": {"electron_barrier_eV": 0.2, "hole_barrier_eV": 0.2, "interface_dipole_eV": 0.2}, "definitions": {"electron_barrier_eV": "The substrate's conduction edge less the Fermi level.", "hole_barrier_eV": "The Fermi level less the substrate's valence edge.", "work_of_separation_J_per_m2": "The energy to part the interface into two relaxed slabs, with the film still strained.", "shortest_distance_across_A": "The shortest distance between an atom of the substrate and one of the film.", "interface_dipole_eV": "How far joining raises the film's levels against the substrate's, from where a common vacuum level puts them.", "standard_errors": "Rough allowances for tied endings, a field in a slab, charge in r²SCAN's bands or a semimetal's gap on the k-mesh. They aren't statistical, and leave out the method's own error."}, "search": ["the learned potential PET-MAD, with D3's dispersion, relaxed 32 placings, and has a work of separation of 1.39 J/m² for this one", "SrTiN₂ ends, before relaxing and in one cell of its face, in SrN, Ti at 1.9 Å, N₂ at 2.6 Å", "Mo₂N ends, before relaxing and in one cell of its face, in Mo₂N, Mo₂N at 2.1 Å"], "other_endings": [], "bonding": "shortest distance across 2.28 Å (Mo–N, the film's atom first); contacts within 1.17 times their covalent radii and 0.7 Å of both atoms' shortest: Mo–N 6.7 per nm² at 2.28–2.36 Å, N–Sr 6.7 per nm² at 2.44–3.07 Å, Mo–Sr 6.7 per nm² at 2.79–3.29 Å", "structure": {"cell_A": [[3.877, 7.754, 0.0], [-7.754, 3.877, 0.0], [0.0, 0.0, 46.08]], "symbols": "Sr N Ti N N Ti N Sr Sr N Ti N N Ti N Sr Sr N Ti N N Ti N Sr Sr N Ti N N Ti N Sr Sr N Ti N N Ti N Sr Sr N Ti N N Ti N Sr Sr N Ti N N Ti N Sr Sr N Ti N N Ti N Sr Sr N Ti N N Ti N Sr Sr N Ti N N Ti N Sr Sr N Ti N N Ti N Sr Sr N Ti N N Ti N Sr Sr N Ti N N Ti N Sr Sr N Ti N N Ti N Sr Sr N Ti N N Ti N Sr Mo N Mo Mo N Mo Mo N Mo Mo N Mo Mo N Mo Mo N Mo Mo N Mo Mo N Mo Mo N Mo Mo N Mo Mo N Mo Mo N Mo Mo N Mo Mo N Mo Mo N Mo Mo N Mo Mo N Mo Mo N Mo Mo N Mo Mo N Mo Mo N Mo Mo N Mo Mo N Mo Mo N Mo", "substrate_atoms": 120, "positions_from_the_learned_potential_A": [[-3.87, 5.82, 6.69], [-1.93, 3.88, 6.85], [-1.94, 3.88, 8.66], [-3.88, 3.88, 9.32], [-1.94, 5.82, 9.32], [-3.88, 5.82, 9.98], [-3.88, 5.82, 11.81], [-1.94, 3.88, 11.92], [-3.88, 5.82, 14.4], [-1.94, 3.88, 14.51], [-1.94, 3.88, 16.34], [-3.88, 3.88, 17.01], [-1.94, 5.82, 17.01], [-3.88, 5.82, 17.67], [-3.88, 5.82, 19.5], [-1.94, 3.88, 19.61], [-3.88, 5.82, 22.1], [-1.94, 3.88, 22.2], [-1.96, 3.88, 24.04], [-3.88, 3.88, 24.94], [-1.99, 5.83, 24.71], [-3.92, 5.9, 25.39], [-4.12, 6.12, 27.2], [-2.07, 3.71, 27.2], [-3.87, 9.7, 6.69], [-1.93, 7.75, 6.85], [-1.94, 7.76, 8.66], [-3.88, 7.76, 9.32], [-1.94, 9.7, 9.32], [-3.88, 9.69, 9.98], [-3.88, 9.69, 11.81], [-1.94, 7.75, 11.92], [-3.88, 9.69, 14.4], [-1.94, 7.75, 14.51], [-1.94, 7.75, 16.34], [-3.88, 7.75, 17.01], [-1.94, 9.69, 17.01], [-3.88, 9.69, 17.67], [-3.88, 9.69, 19.5], [-1.94, 7.75, 19.61], [-3.88, 9.69, 22.1], [-1.94, 7.75, 22.2], [-1.94, 7.76, 24.02], [-3.88, 7.81, 24.67], [-1.89, 9.68, 24.71], [-3.78, 9.72, 25.41], [-3.64, 9.88, 27.26], [-1.94, 7.74, 27.2], [0.01, 1.94, 6.69], [-5.81, 3.88, 6.85], [-5.81, 3.88, 8.66], [-0.0, 0.0, 9.32], [-5.82, 5.82, 9.32], [-0.0, 1.94, 9.98], [-0.0, 1.94, 11.81], [-5.82, 3.88, 11.92], [-0.0, 1.94, 14.4], [-5.82, 3.88, 14.51], [-5.82, 3.88, 16.34], [0.0, 0.0, 17.01], [-5.82, 5.82, 17.01], [-0.0, 1.94, 17.67], [-0.0, 1.94, 19.5], [-5.82, 3.88, 19.61], [-0.0, 1.94, 22.1], [-5.82, 3.88, 22.2], [-5.79, 3.87, 24.04], [-7.72, 3.87, 24.67], [-5.82, 5.84, 24.65], [0.01, 1.94, 25.33], [0.01, 1.94, 27.18], [-5.67, 4.03, 27.21], [0.01, 5.82, 6.69], [-5.81, 7.75, 6.85], [-5.81, 7.76, 8.66], [-0.0, 3.88, 9.32], [1.93, 5.82, 9.32], [-0.0, 5.82, 9.98], [-0.0, 5.82, 11.81], [1.94, 3.88, 11.92], [-0.0, 5.82, 14.4], [1.94, 3.88, 14.51], [1.94, 3.88, 16.34], [-0.0, 3.88, 17.01], [1.94, 5.82, 17.01], [-0.0, 5.82, 17.67], [-0.0, 5.82, 19.5], [1.94, 3.88, 19.61], [-0.0, 5.82, 22.1], [1.94, 3.88, 22.2], [1.94, 3.92, 24.02], [-0.03, 3.89, 24.67], [1.94, 5.82, 24.88], [-0.09, 5.79, 25.41], [-0.24, 5.63, 27.25], [1.76, 3.96, 27.03], [-3.87, 1.94, 6.69], [1.94, 7.75, 6.85], [1.94, 7.76, 8.66], [-0.0, 7.76, 9.32], [-1.94, 1.94, 9.32], [-3.88, 1.94, 9.98], [-0.0, 9.69, 11.81], [1.94, 7.75, 11.92], [-0.0, 9.69, 14.4], [1.94, 7.75, 14.51], [1.94, 7.75, 16.34], [-0.0, 7.75, 17.01], [-1.94, 1.94, 17.01], [-0.0, 9.69, 17.67], [-0.0, 9.69, 19.5], [1.94, 7.75, 19.61], [-0.0, 9.69, 22.1], [1.94, 7.75, 22.2], [1.94, 7.72, 24.02], [-0.0, 7.7, 24.67], [-1.94, 1.92, 24.66], [0.04, 9.61, 25.4], [0.25, 9.39, 27.21], [2.13, 7.69, 27.03], [-1.03, 9.74, 39.13], [-2.97, 10.7, 39.39], [-1.86, 2.88, 39.06], [-1.93, 7.76, 37.4], [-0.95, 9.69, 37.16], [0.96, 8.74, 37.26], [-3.87, 8.73, 35.42], [-1.94, 7.77, 35.3], [-0.96, 9.7, 35.12], [-2.92, 10.69, 33.56], [-3.89, 8.75, 33.41], [-3.87, 3.9, 33.23], [-0.94, 9.73, 31.54], [-2.86, 10.67, 31.5], [-1.81, 2.9, 31.2], [-1.93, 7.78, 30.0], [-1.28, 9.83, 29.46], [0.58, 9.0, 29.42], [-2.97, 5.86, 39.13], [-4.91, 6.82, 39.39], [0.08, 6.76, 39.06], [-3.87, 3.89, 37.4], [-2.89, 5.82, 37.16], [-0.98, 4.86, 37.26], [-5.81, 4.86, 35.42], [-3.88, 3.89, 35.3], [-2.9, 5.83, 35.12], [-4.85, 6.78, 33.53], [-5.83, 4.87, 33.35], [-1.94, 7.77, 33.24], [-2.94, 5.81, 31.54], [-4.94, 6.81, 31.46], [0.09, 6.82, 31.35], [-3.87, 3.89, 29.91], [-2.59, 5.72, 29.45], [-0.58, 5.09, 29.43], [2.85, 7.8, 39.13], [0.91, 8.76, 39.39], [-5.74, 4.82, 39.06], [1.94, 5.83, 37.4], [2.92, 7.75, 37.16], [-2.92, 10.68, 37.26], [0.01, 6.8, 35.42], [1.94, 5.83, 35.3], [2.92, 7.77, 35.12], [1.0, 8.74, 33.53], [-0.01, 6.8, 33.41], [-0.0, 1.95, 33.23], [2.97, 7.82, 31.4], [1.05, 8.72, 31.46], [-5.95, 4.88, 31.2], [1.93, 5.83, 29.78], [2.66, 7.81, 29.38], [-3.31, 10.45, 29.42], [0.91, 3.92, 39.13], [-1.03, 4.88, 39.39], [-3.8, 8.7, 39.06], [0.01, 1.95, 37.4], [0.99, 3.88, 37.16], [-4.86, 6.8, 37.26], [-1.93, 2.92, 35.42], [-0.0, 1.95, 35.3], [0.98, 3.89, 35.12], [-0.94, 4.84, 33.56], [-1.94, 2.92, 33.35], [1.94, 5.83, 33.25], [0.9, 3.84, 31.4], [-1.03, 4.86, 31.5], [-3.97, 8.71, 31.34], [0.01, 1.94, 29.42], [1.21, 3.84, 29.38], [-4.47, 6.52, 29.43]], "relaxed_positions_A": [[-3.87, 5.82, 6.69], [-1.93, 3.88, 6.85], [-1.94, 3.88, 8.66], [-3.88, 3.88, 9.32], [-1.94, 5.82, 9.32], [-3.88, 5.82, 9.98], [-3.88, 5.82, 11.81], [-1.94, 3.88, 11.92], [-3.88, 5.82, 14.4], [-1.94, 3.88, 14.51], [-1.94, 3.88, 16.34], [-3.88, 3.88, 17.01], [-1.94, 5.82, 17.01], [-3.88, 5.82, 17.67], [-3.88, 5.82, 19.5], [-1.94, 3.88, 19.61], [-3.88, 5.82, 22.1], [-1.94, 3.88, 22.2], [-1.96, 3.88, 24.03], [-3.88, 3.88, 24.82], [-1.97, 5.82, 24.69], [-3.93, 5.89, 25.38], [-4.1, 6.07, 27.18], [-2.06, 3.75, 27.23], [-3.87, 9.7, 6.69], [-1.93, 7.75, 6.85], [-1.94, 7.76, 8.66], [-3.88, 7.76, 9.32], [-1.94, 9.7, 9.32], [-3.88, 9.69, 9.98], [-3.88, 9.69, 11.81], [-1.94, 7.75, 11.92], [-3.88, 9.69, 14.4], [-1.94, 7.75, 14.51], [-1.94, 7.75, 16.34], [-3.88, 7.75, 17.01], [-1.94, 9.69, 17.01], [-3.88, 9.69, 17.67], [-3.88, 9.69, 19.5], [-1.94, 7.75, 19.61], [-3.88, 9.69, 22.1], [-1.94, 7.75, 22.2], [-1.94, 7.75, 24.01], [-3.88, 7.79, 24.66], [-1.91, 9.68, 24.69], [-3.8, 9.73, 25.4], [-3.67, 9.87, 27.23], [-1.94, 7.75, 27.17], [0.01, 1.94, 6.69], [-5.81, 3.88, 6.85], [-5.81, 3.88, 8.66], [-0.0, 0.0, 9.32], [-5.82, 5.82, 9.32], [-0.0, 1.94, 9.98], [0.0, 1.94, 11.81], [-5.82, 3.88, 11.92], [0.0, 1.94, 14.4], [-5.82, 3.88, 14.51], [-5.82, 3.88, 16.34], [0.0, 0.0, 17.01], [-5.82, 5.82, 17.01], [0.0, 1.94, 17.67], [0.0, 1.94, 19.5], [-5.82, 3.88, 19.61], [0.0, 1.94, 22.1], [-5.82, 3.88, 22.2], [-5.79, 3.87, 24.03], [-7.73, 3.87, 24.68], [-5.83, 5.84, 24.64], [0.0, 1.94, 25.35], [0.01, 1.94, 27.2], [-5.7, 4.0, 27.22], [0.01, 5.82, 6.69], [-5.81, 7.75, 6.85], [-5.81, 7.76, 8.66], [-0.0, 3.88, 9.32], [1.93, 5.82, 9.32], [-0.0, 5.82, 9.98], [0.0, 5.82, 11.81], [1.94, 3.88, 11.92], [0.0, 5.82, 14.4], [1.94, 3.88, 14.51], [1.94, 3.88, 16.34], [0.0, 3.88, 17.01], [1.94, 5.82, 17.01], [0.0, 5.82, 17.67], [0.0, 5.82, 19.5], [1.94, 3.88, 19.61], [0.0, 5.82, 22.1], [1.94, 3.88, 22.2], [1.94, 3.9, 24.02], [-0.02, 3.88, 24.68], [1.94, 5.82, 24.82], [-0.07, 5.78, 25.4], [-0.21, 5.64, 27.23], [1.8, 3.96, 27.11], [-3.87, 1.94, 6.69], [1.94, 7.75, 6.85], [1.94, 7.76, 8.66], [-0.0, 7.76, 9.32], [-1.94, 1.94, 9.32], [-3.88, 1.94, 9.98], [0.0, 9.69, 11.81], [1.94, 7.75, 11.92], [0.0, 9.69, 14.4], [1.94, 7.75, 14.51], [1.94, 7.75, 16.34], [0.0, 7.75, 17.01], [-1.94, 1.94, 17.01], [0.0, 9.69, 17.67], [0.0, 9.69, 19.5], [1.94, 7.75, 19.61], [0.0, 9.69, 22.1], [1.94, 7.75, 22.2], [1.94, 7.73, 24.02], [0.0, 7.72, 24.66], [-1.93, 1.92, 24.65], [0.05, 9.62, 25.38], [0.23, 9.43, 27.18], [2.07, 7.67, 27.1], [-1.03, 9.74, 39.2], [-2.97, 10.7, 39.46], [-1.86, 2.88, 39.13], [-1.94, 7.77, 37.47], [-0.96, 9.7, 37.24], [0.96, 8.74, 37.33], [-3.87, 8.74, 35.5], [-1.94, 7.77, 35.37], [-0.96, 9.71, 35.19], [-2.93, 10.68, 33.6], [-3.86, 8.75, 33.47], [-3.87, 3.9, 33.31], [-0.96, 9.71, 31.54], [-2.88, 10.7, 31.55], [-1.78, 2.89, 31.27], [-1.91, 7.8, 29.96], [-1.28, 9.82, 29.44], [0.59, 9.0, 29.46], [-2.97, 5.86, 39.2], [-4.91, 6.82, 39.46], [0.08, 6.76, 39.13], [-3.87, 3.89, 37.47], [-2.89, 5.82, 37.24], [-0.98, 4.86, 37.33], [-5.81, 4.86, 35.5], [-3.88, 3.89, 35.37], [-2.9, 5.83, 35.19], [-4.86, 6.78, 33.57], [-5.81, 4.87, 33.4], [-1.93, 7.76, 33.31], [-2.89, 5.83, 31.53], [-4.89, 6.79, 31.49], [0.08, 6.83, 31.4], [-3.89, 3.87, 29.95], [-2.57, 5.77, 29.43], [-0.61, 5.13, 29.48], [2.85, 7.8, 39.2], [0.9, 8.76, 39.46], [-5.74, 4.82, 39.13], [1.94, 5.83, 37.47], [2.92, 7.76, 37.24], [-2.92, 10.68, 37.33], [0.0, 6.8, 35.5], [1.93, 5.83, 35.37], [2.92, 7.77, 35.19], [0.99, 8.75, 33.58], [-0.01, 6.78, 33.47], [0.01, 1.95, 33.32], [2.95, 7.8, 31.49], [1.02, 8.74, 31.49], [-5.97, 4.88, 31.27], [1.95, 5.82, 29.84], [2.7, 7.83, 29.46], [-3.28, 10.42, 29.49], [0.91, 3.92, 39.2], [-1.04, 4.89, 39.46], [-3.8, 8.7, 39.13], [0.0, 1.95, 37.47], [0.98, 3.88, 37.24], [-4.86, 6.8, 37.33], [-1.94, 2.92, 35.5], [-0.0, 1.96, 35.37], [0.98, 3.89, 35.19], [-0.95, 4.85, 33.6], [-1.94, 2.92, 33.4], [1.95, 5.83, 33.31], [0.94, 3.86, 31.5], [-0.99, 4.84, 31.55], [-3.92, 8.69, 31.39], [0.02, 1.95, 29.49], [1.16, 3.83, 29.46], [-4.46, 6.5, 29.46]], "largest_force_eV_per_A": 0.088}, "notes_on_the_results": {"warnings": ["The Fermi level has reached r²SCAN's own conduction band, whose carriers hold it back, so the barriers are less sure. The edges are read just behind the relaxed atoms."]}, "run_times": ["structure search with the learned potential PET-MAD and D3 (192 atoms): 288 s on 16 vCPUs (AMD EPYC).", "r²SCAN+rVV10 potentials and edges of a bulk crystal in our DFT code (8 atoms): 14 s on 16 vCPUs (AMD EPYC).", "HSE06 band edges of a bulk crystal in our DFT code (8 atoms): 4 s on 16 vCPUs (AMD EPYC).", "r²SCAN+rVV10 relaxation of a slab in our DFT code (192 atoms): 3,571 s on 16 vCPUs (AMD EPYC).", "r²SCAN+rVV10 single point of a slab in our DFT code (192 atoms): 293 s on 60 vCPUs (Intel Xeon).", "r²SCAN+rVV10 relaxation of a slab in our DFT code, 2 runs (72 to 120 atoms): 100 to 113 s each on 16 vCPUs (AMD EPYC).", "r²SCAN+rVV10 single point of a slab in our DFT code, 2 runs (72 to 120 atoms): 74 to 136 s each on 16 vCPUs (AMD EPYC)."]}